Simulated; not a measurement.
{"formula": "Mg5Au2In4", "space_group": "Pbam", "property": "plasma frequency and Fermi velocity", "method": {"name": "r²SCAN", "program": "The DFT code and BoltzTraP2 26.3.1", "known_error": "In our tests on 28 metals, its plasma frequencies missed the measured ones by 13% in the median and were mostly too high, most of all in the magnets Fe and FeSn, at 1.7 and 2.6 times the measured."}, "notes": ["BoltzTraP2 interpolated the bands from 10200 irreducible k-points. The sums over the Fermi surface are at 300 K, without spin–orbit coupling. The plasma frequency is Drude's, unscreened. All electrons are taken to have one mean free path λ, which isn't calculated. Correlations that make electrons heavier are left out."], "values": {"plasma_frequency_eV": 6.09, "rms_fermi_velocity_1e5_m_per_s": 9.67, "resistivity_times_mean_free_path_1e-16_ohm_m2": 13.6, "lowest_plasma_frequency_eV": 5.37, "highest_plasma_frequency_eV": 7.31, "resistivity_times_mean_free_path_along_best_axis_1e-16_ohm_m2": 10.3, "resistivity_times_mean_free_path_along_worst_axis_1e-16_ohm_m2": 16.4}, "structure": {"cell": {"a": 7.613, "b": 17.37, "c": 3.51}, "sites": [["Mg", "2a", 0, 0, 0], ["Mg", "4g", 0.1294, 0.419, 0], ["Mg", "4g", 0.2519, 0.2208, 0], ["Au", "4h", 0.0372, 0.3044, 0.5], ["In", "4h", 0.0707, 0.8536, 0.5], ["In", "4h", 0.1997, 0.5633, 0.5]], "relaxed_in": "r²SCAN", "starting_structure": "a guess, made by putting other elements into another crystal's structure, and relaxing or resizing it with learned potentials"}, "ground_state": {"method": "r²SCAN", "program": "dft", "energy_above_hull_meV_per_atom": 3, "magnetic_order": "none"}, "notes_on_the_results": {"notes": ["The plasma frequency is 7.31 eV along c, 5.40 along a and 5.37 along b, with a root mean square of 6.09. On their own k-mesh, these sums have 0.32 states per eV and atom at the Fermi level.", "The resistivity times λ is 10.3 × 10⁻¹⁶ Ω m² along c, 15.9 along a and 16.4 along b, with a harmonic mean of 13.6."]}, "run_times": {"this_property": ["r²SCAN single point with band energies, 28 runs (22 atoms, 108 k-points): from 17 s (bands at 225 k-points) to 3.0 min (bands at 778 k-points) on 16 vCPUs, summing to 45 min.", "BoltzTraP2, band interpolation and Boltzmann transport, 5 runs (22 atoms, 13 bands): from 9 s (45 irreducible k-points) to 25 s (1,484 irreducible k-points) on 4 vCPUs (Intel Xeon), summing to 77 s.", "BoltzTraP2, band interpolation and Boltzmann transport, 2 runs (22 atoms, 13 bands): 63 s (3,888 irreducible k-points) and 6.6 min (10,200 irreducible k-points) on 32 vCPUs.", "Together these used 16 vCPU-hours."]}}